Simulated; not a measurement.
{"formula": "KHPo", "space_group": "Pm", "property": "Bader charges", "method": {"name": "r²SCAN+rVV10, with Bader's analysis of the density", "program": "our DFT code", "known_error": "In our tests on over 100 crystals, our DFT code's and VASP's mean charges of an element differed by 0.01 e in the median, and by about 0.3 e at most, in perchlorates, where our DFT code's match a calculation with all the electrons."}, "notes": ["A Bader charge is not an oxidation state: in a salt it's usually smaller, and in an alloy it also counts how the atoms share the space.", "Our own script averages the atoms' charges, and gives any maximum of the density on a bond between two like atoms of a non-metal or metalloid to those atoms.", "Electrons between the atoms, as in an electride, count as an atom's unless the density has a maximum there.", "The values leave out spin–orbit coupling.", "The remaining notes are on the crystal's structure and ground state.", "The crystal's structure is within 0.1 Å of space group Amm2.", "Nearly all the compounds of Po from which the hull is built are copies of like elements' compounds, so a missing competing phase is likelier than usual."], "values": {"mean_charges_e": {"K": 0.79, "H": -0.04, "Po": -0.75}, "mean_basin_volumes_Å3": {"K": 23.8, "H": 8.4, "Po": 56.5}}, "structure": {"cell": {"a": 5.606, "b": 6.456, "c": 5.639, "beta": 117.64}, "sites": [["K", "1a", 0, 0, 0], ["K", "1b", 0.3222, 0.5, 0.6849], ["H", "1a", 0.2399, 0, 0.6411], ["H", "1a", 0.3667, 0, 0.7729], ["Po", "2c", 0.6606, 0.2501, 0.3434]], "relaxed_in": "r²SCAN+rVV10", "starting_structure": "a guess, made by putting other elements into another crystal's structure, with its cell estimated from like compounds, by learned potentials and a fit to DFT's volumes"}, "ground_state": {"method": "r²SCAN+rVV10", "program": "our DFT code", "energy_above_hull_meV_per_atom": 21, "magnetic_order": "none"}, "notes_on_the_results": {"notes": ["The remaining notes are on the crystal's structure and ground state.", "The crystal's relaxation began in space group P1 with 6 atoms in the primitive cell, and ended within 0.03 Å of the higher symmetry of space group Pm."]}, "run_times": {"this_property": ["Our DFT code, r²SCAN+rVV10 single point with Bader charges (6 atoms, 504 k-points): 15 s on 16 vCPUs (Intel Xeon)."]}}